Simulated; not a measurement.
{"property": "migration barrier, by several methods", "host": "GaSb", "host_structure": "zinc-blende", "defect": "interstitial Pt", "charge": 0, "unpaired_electrons": 0, "definition": "The highest point of the lowest path that was found on which the guest can travel without end in at least one direction, counted from the defect's lowest form (a form is a relaxed local minimum), at a fixed charge and spin. As for diffusion in equilibrium, the path needn't pass through that form, though a guest that starts there has to get out of it first. The guest may take a host atom's site while that atom stays beside it (within 3.3 Å for the lowest form, unless the path has a lower one, and about 4.7 Å on the way, or 0.3 Å more in the larger cell). It leaves out the energy to form the defect, and any trapping at others. That path is r²SCAN's, for travel in all three dimensions. A rough first look in r²SCAN tried the charges +2, +1 and 0, and set aside +2 and +1, for which it had no lowest form that held its carriers. This one was taken as the only one left. It needn't be the stable one at a given Fermi level.", "in_every_method": "The structures are r²SCAN's, in fixed supercells on the host's r²SCAN lattice, and the other methods' values are at those. A method shares the doubts of those that it builds on. There is no zero-point, thermal or spin–orbit term, and the two functionals have no added dispersion term. The values are for supercells with no spin polarisation, and a state with opposite moments on two parts of the defect can be lower.", "check_against_measurements": "The measured barriers were of guests and vacancies, mostly in silicon, all under 2.1 eV, and none of a halogen. RPA+ and CCSD(T) came no nearer than r²SCAN. The search can miss a lower form or path, which no later method would mend, and a measured barrier can include trapping or be along a harder direction.", "methods": [{"method": "r²SCAN", "program": "dft", "how": "Plane-wave PAW DFT, on the host's r²SCAN lattice, with the supercell fixed and all atoms free. Forms were relaxed from many starts and joined by climbing-image elastic bands, in r²SCAN at 420 eV, in 64 sites with 2×2×2 k-points. The search then went on from its low forms and hops in 128 sites with one mean-value k-point. In all it took 70 relaxations and 36 bands in r²SCAN. r²SCAN's barrier is from single points on the deciding structures, at 520 eV with 2×2×2 k-points. Those runs were made earlier, and aren't among the times below.", "known_error": "It missed 20 measured barriers in covalent semiconductors by 0.11 eV on average (at worst 0.75 too low).", "barrier_eV": 0.54}, {"method": "HSE06", "program": "dft", "how": "r²SCAN's value, plus the change from r²SCAN to HSE06 in self-consistent single points, in 64 sites at 520 eV with 2×2×2 k-points.", "known_error": "It missed 20 measured barriers in covalent semiconductors by 0.14 eV on average (at worst 0.76 too low).", "barrier_eV": 0.53}, {"method": "RPA+ on r²SCAN's orbitals", "program": "dft", "how": "r²SCAN's value, plus the change from r²SCAN to exact exchange with random-phase correlation and a local short-range correction, evaluated once on r²SCAN's orbitals. That is for the whole cell of 64 sites at 500 eV, without the cores' correlation, at the one k-point (½, ½, 0).", "known_error": "It missed 19 measured barriers in covalent semiconductors by 0.11 eV on average (at worst 0.78 too low). Another k-point moved its change by up to 0.24 eV in a test with a small gap, and by 0.03 or less in four others.", "barrier_eV": 0.52, "each_run_with_its_scf": ["55.3 minutes on 32 vCPUs, with 30 GiB", "53.9 minutes on 32 vCPUs, with 30 GiB"]}, {"method": "RPA+ on HSE06's orbitals", "program": "dft", "how": "HSE06's value, plus the change from HSE06 to exact exchange with random-phase correlation and a local short-range correction, evaluated once on HSE06's orbitals. That is for the whole cell of 64 sites at 500 eV, without the cores' correlation, at the one k-point (½, ½, 0).", "known_error": "It missed 20 measured barriers in covalent semiconductors by 0.11 eV on average (at worst 0.77 too low). Other k-points moved its change by up to 0.05 eV in five hops in Si and Ge.", "barrier_eV": 0.52, "each_run_with_its_scf": ["49.8 minutes on 32 vCPUs, with 38 GiB", "161.3 minutes on 32 vCPUs, with 38 GiB"]}, {"method": "CCSD(T) embedded in RPA+", "program": "dft", "how": "The value in RPA+ on HSE06's orbitals, plus the change when coupled cluster with singles, doubles and perturbative triples replaces it for a region around the defect, in the same cell and at the same k-point. It keeps about 8 to 11 virtual natural orbitals for each occupied one, with an MP2 correction for more. The rest of the crystal stays in RPA+.", "known_error": "It missed 20 measured barriers in covalent semiconductors by 0.11 eV on average (at worst 0.73 too low). A larger region or more virtual orbitals moved it by up to 0.03 eV in five simple closed-shell hops.", "why_null": "It wasn't run, since a region of whole shells, with all the nearest neighbours of the atoms that change, would have over about 48 occupied orbitals, the limit that was set for these machines' memory.", "barrier_eV": null}], "structures": {"about": "r²SCAN's places in the smaller cell, in Å, of the atoms near the change, at the minimum and then at the saddle, where like atoms are paired by nearness. The saddle needn't lie beside the minimum, so the arrows needn't show a single hop, and an atom's periodic image may be nearer to the guest than the place that is shown.", "unit_cell_ang": [[6.132, 0.0, 0.0], [0.0, 6.132, 0.0], [0.0, 0.0, 6.132]], "supercell_ang": [[0.0, 0.0, 12.265], [12.265, 0.0, 0.0], [0.0, 12.265, 0.0]], "atoms": ["Pt 0.00 0.00 0.00 → -0.43 1.12 -0.43", "Ga 2.27 0.82 -0.83 → 2.15 0.94 -0.69", "Ga -0.83 0.82 2.27 → -0.70 0.94 2.16", "Ga -0.83 -2.28 -0.82 → -0.88 -2.35 -0.88", "Sb 0.74 2.49 0.74 → 1.04 2.70 1.04", "Ga -0.83 3.92 -0.82 → -0.71 3.78 -0.70", "Sb 0.73 -0.75 -2.50 → 0.60 -0.70 -2.33", "Sb -2.50 -0.75 0.74 → -2.33 -0.70 0.61", "Sb -2.32 2.31 -2.32 → -2.33 2.24 -2.32"]}, "run_times": ["r²SCAN single point, in the DFT code, 2 runs (65 atoms): 43 to 44 s each on 16 vCPUs (AMD EPYC).", "HSE06 single point, in the DFT code, 2 runs (65 atoms): 249 to 322 s each on 16 vCPUs (AMD EPYC).", "RPA+ single point on r²SCAN's orbitals, in the DFT code, 2 runs (65 atoms): 3,234 to 3,320 s each on 32 vCPUs (Intel Xeon).", "RPA+ single point on HSE06's orbitals, in the DFT code, 2 runs (65 atoms): 2,988 to 9,681 s each on 32 vCPUs (AMD EPYC, Intel Xeon)."]}